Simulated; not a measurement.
{"property": "migration barrier, by several methods", "host": "C", "host_structure": "diamond-cubic", "defect": "interstitial K", "charge": 1, "unpaired_electrons": 0, "definition": "The highest point of the lowest path that was found on which the guest can travel without end in at least one direction, counted from the defect's lowest form (a form is a relaxed local minimum), at a fixed charge and spin. As for diffusion in equilibrium, the path needn't pass through that form, though a guest that starts there has to get out of it first. The guest may take a host atom's site while that atom stays beside it (within 3.3 Å for the lowest form, unless the path has a lower one, and about 4.7 Å on the way, or 0.3 Å more in the larger cell). It leaves out the energy to form the defect, and any trapping at others. That path is r²SCAN's, for travel in all three dimensions. Only this charge was tried. It needn't be the stable one at a given Fermi level.", "in_every_method": "The structures are r²SCAN's, in fixed supercells on the host's r²SCAN lattice, and the other methods' values are at those. A method shares the doubts of those that it builds on. There is no zero-point, thermal or spin–orbit term, and the two functionals have no added dispersion term. The values are for supercells with no spin polarisation, and a state with opposite moments on two parts of the defect can be lower. A charged cell has a uniform background, and no correction, which would nearly cancel in a barrier.", "check_against_measurements": "The measured barriers were of guests and vacancies, mostly in silicon, all under 2.1 eV, and none of a halogen. RPA+ and CCSD(T) came no nearer than r²SCAN. The search can miss a lower form or path, which no later method would mend, and a measured barrier can include trapping or be along a harder direction.", "methods": [{"method": "r²SCAN", "program": "dft", "how": "Plane-wave PAW DFT, on the host's r²SCAN lattice, with the supercell fixed and all atoms free. Forms were relaxed from many starts and joined by climbing-image elastic bands, in r²SCAN at 420 eV, in 128 sites with one mean-value k-point. The search then went on from its low forms and hops in 432 sites with the Γ point. In all it took 93 relaxations and 99 bands in r²SCAN. r²SCAN's barrier is from single points on the deciding structures, at 520 eV with one mean-value k-point. Those runs were made earlier, and aren't among the times below.", "known_error": "It missed 20 measured barriers in covalent semiconductors by 0.11 eV on average (at worst 0.75 too low).", "barrier_eV": 2.43}, {"method": "HSE06", "program": "dft", "how": "r²SCAN's value, plus the change from r²SCAN to HSE06 in self-consistent single points, in 128 sites at 520 eV with one mean-value k-point.", "known_error": "It missed 20 measured barriers in covalent semiconductors by 0.14 eV on average (at worst 0.76 too low).", "doubts": ["Some of these results are doubtful; see the notes after them."], "barrier_eV": 2.63, "notes_on_the_results": {"doubts": ["r²SCAN's value in the smaller cell, where this and the later corrections are taken, differs from the larger cell's by 0.26 eV."]}}, {"method": "RPA+ on r²SCAN's orbitals", "program": "dft", "how": "r²SCAN's value, plus the change from r²SCAN to exact exchange with random-phase correlation and a local short-range correction, evaluated once on r²SCAN's orbitals. That is for the whole cell of 128 sites at 500 eV, without the cores' correlation, at the one k-point (½, ½, 0).", "known_error": "It missed 19 measured barriers in covalent semiconductors by 0.11 eV on average (at worst 0.78 too low). Another k-point moved its change by up to 0.24 eV in a test with a small gap, and by 0.03 or less in four others.", "doubts": ["Some of these results are doubtful; see the notes after them."], "barrier_eV": 2.44, "each_run_with_its_scf": ["15.3 minutes on 32 vCPUs, with 23 GiB", "16.4 minutes on 32 vCPUs, with 23 GiB"], "notes_on_the_results": {"doubts": ["The program warned of close_contact, as given below."]}}, {"method": "RPA+ on HSE06's orbitals", "program": "dft", "how": "HSE06's value, plus the change from HSE06 to exact exchange with random-phase correlation and a local short-range correction, evaluated once on HSE06's orbitals. That is for the whole cell of 128 sites at 500 eV, without the cores' correlation, at the one k-point (½, ½, 0).", "known_error": "It missed 20 measured barriers in covalent semiconductors by 0.11 eV on average (at worst 0.77 too low). Other k-points moved its change by up to 0.05 eV in five hops in Si and Ge.", "doubts": ["Some of these results are doubtful; see the notes after them."], "barrier_eV": 2.45, "each_run_with_its_scf": ["19.4 minutes on 32 vCPUs, with 29 GiB", "17.8 minutes on 32 vCPUs, with 29 GiB"], "notes_on_the_results": {"doubts": ["The program warned of close_contact and gap_may_close, as given below."]}}, {"method": "CCSD(T) embedded in RPA+", "program": "dft", "how": "The value in RPA+ on HSE06's orbitals, plus the change when coupled cluster with singles, doubles and perturbative triples replaces it for 76 electrons on and around 1 K and 11 C, in the same cell and at the same k-point. It keeps about 8 to 11 virtual natural orbitals for each occupied one, with an MP2 correction for more. The rest of the crystal stays in RPA+.", "known_error": "It missed 20 measured barriers in covalent semiconductors by 0.11 eV on average (at worst 0.73 too low). A larger region or more virtual orbitals moved it by up to 0.03 eV in five simple closed-shell hops.", "doubts": ["Some of these results are doubtful; see the notes after them."], "barrier_eV": 2.4, "each_run_with_its_scf_and_rpa": ["94.8 minutes on 32 vCPUs, with 39 GiB", "75.2 minutes on 32 vCPUs, with 39 GiB"], "notes_on_the_results": {"doubts": ["The program warned of close_contact and gap_may_close, as given below."]}}], "warnings_in_those_runs": {"close_contact": "In an SCF for embedding: The energy and forces may be inaccurate because atom 57 is only 1.63 Å from atom 128.", "gap_may_close": "In an SCF for embedding: The band gap may be spurious or overestimated because this calculation uses exact exchange with too few k-points.", "correlation_precision": "With these settings, the correlated method runs partly below double precision."}, "structures": {"about": "r²SCAN's places in the smaller cell, in Å, of the atoms near the change, at the minimum and then at the saddle, where like atoms are paired by nearness. The saddle needn't lie beside the minimum, so the arrows needn't show a single hop, and an atom's periodic image may be nearer to the guest than the place that is shown. A star marks CCSD(T)'s region.", "unit_cell_ang": [[3.56, 0.0, 0.0], [0.0, 3.56, 0.0], [0.0, 0.0, 3.56]], "supercell_ang": [[0.0, 7.12, 7.12], [7.12, 0.0, 7.12], [7.12, 7.12, 0.0]], "atoms": ["K* 0.00 0.00 0.00 → 0.28 0.06 0.10", "C* 0.90 -0.90 -0.90 → 0.76 -1.14 -1.15", "C* -0.36 -1.48 -1.49 → -0.64 -1.32 -1.33", "C* 0.48 -2.33 -2.33 → 0.66 -2.23 -2.23", "C* -1.29 -0.45 -2.22 → -1.38 -0.42 -2.21", "C* -0.44 -3.14 -3.14 → -0.41 -3.06 -3.06", "C* -1.30 -2.22 -0.45 → -1.38 -2.22 -0.42", "C* 1.48 0.36 -1.49 → 1.44 0.30 -1.56", "C* 1.48 -1.48 0.36 → 1.45 -1.56 0.31", "C* 1.37 -3.18 -1.38 → 1.45 -3.21 -1.36", "C* 1.37 -1.37 -3.19 → 1.44 -1.36 -3.22", "C* -0.90 0.90 0.90 → -0.89 0.88 0.88", "C 0.36 1.48 1.49 → 0.34 1.52 1.52", "C 2.33 -0.48 -2.33 → 2.36 -0.48 -2.36", "C 2.33 -2.33 -0.48 → 2.36 -2.36 -0.48", "C -1.48 1.48 -0.36 → -1.45 1.44 -0.38", "C -1.48 -0.36 1.49 → -1.46 -0.38 1.44", "C 0.44 -3.98 -3.98 → 0.45 -3.94 -3.93", "C 2.22 -0.45 1.30 → 2.23 -0.47 1.29", "C 2.22 1.30 -0.45 → 2.22 1.28 -0.47", "C 3.18 -1.37 -1.38 → 3.19 -1.38 -1.38", "C 1.29 0.45 2.22 → 1.30 0.46 2.24", "C -2.22 -1.33 -3.11 → -2.25 -1.32 -3.11", "C -2.22 -3.10 -1.33 → -2.26 -3.11 -1.32", "C -2.22 0.45 -1.30 → -2.26 0.47 -1.31", "C -2.22 -1.30 0.45 → -2.26 -1.31 0.46", "C 1.30 2.22 0.45 → 1.30 2.24 0.46", "C 2.25 -2.25 -4.04 → 2.27 -2.25 -4.06", "C 2.25 -4.04 -2.25 → 2.27 -4.06 -2.25", "C -1.34 -4.00 -2.21 → -1.33 -3.97 -2.19", "C -1.34 -2.21 -4.00 → -1.32 -2.19 -3.96", "C -0.43 0.43 -3.12 → -0.45 0.43 -3.12", "C -0.43 -3.12 0.43 → -0.45 -3.12 0.42", "C 0.46 -0.46 -4.02 → 0.46 -0.46 -4.02", "C 0.46 -4.02 -0.46 → 0.46 -4.02 -0.46", "C 0.45 -2.22 1.30 → 0.45 -2.25 1.28", "C 0.45 1.29 -2.22 → 0.45 1.28 -2.25", "C -0.45 -1.29 2.22 → -0.44 -1.30 2.21", "C -0.45 2.22 -1.30 → -0.44 2.21 -1.30", "C -3.12 -2.21 -2.21 → -3.14 -2.22 -2.22", "C -3.12 -0.43 -0.43 → -3.14 -0.43 -0.43", "C 3.13 -3.14 -3.14 → 3.15 -3.14 -3.14", "C 1.34 -4.91 -3.12 → 1.34 -4.90 -3.11", "C 1.34 -3.12 -4.91 → 1.34 -3.11 -4.90", "C 3.12 0.43 0.43 → 3.12 0.42 0.42", "C -0.45 -4.90 -1.33 → -0.44 -4.89 -1.33", "C -0.44 -1.33 -4.90 → -0.44 -1.33 -4.89", "C 0.43 -0.43 3.12 → 0.43 -0.43 3.12", "C 0.43 3.12 -0.43 → 0.44 3.12 -0.43", "C 4.02 -0.46 -0.46 → 4.03 -0.46 -0.46"]}, "run_times": ["r²SCAN single point, in the DFT code, 2 runs (129 atoms): 9 s each on 16 vCPUs (AMD EPYC).", "HSE06 single point, in the DFT code, 2 runs (129 atoms): 29 to 31 s each on 16 vCPUs (AMD EPYC).", "RPA+ single point on r²SCAN's orbitals, in the DFT code, 2 runs (129 atoms): 920 to 984 s each on 32 vCPUs (AMD EPYC).", "RPA+ single point on HSE06's orbitals, in the DFT code, 2 runs (129 atoms): 1,071 to 1,163 s each on 32 vCPUs (AMD EPYC).", "CCSD(T) within RPA+ single point on HSE06's orbitals, in the DFT code, 2 runs (129 atoms): 4,511 to 5,688 s each on 32 vCPUs (AMD EPYC)."]}